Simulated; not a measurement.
{"material": "P4/nmm NdSF(001) on F-43m CdSe(100)", "family": "junctions of semiconductors and insulators", "design": {"substrate": "CdSe F-43m", "film": "NdSF", "fit": 1}, "method": "One abrupt interface between two stoichiometric slabs in vacuum, at 0 K, with the film strained to the substrate. Indices are on the axes of each space group's standard setting. Each crystal was relaxed beforehand in r²SCAN+rVV10 in VASP. The learned potential PET-MAD ranked its faces and endings, and with D3 chose the arrangement, and but for magnetic metals and some other magnets set the film's thinning and inner displacements and each slab's far face, which DFT holds as they are. r²SCAN+rVV10 in our DFT code (PAW, 480 eV, dipole correction) relaxed up to 6 Å on each side of the interface, and the same atoms of each slab alone, for up to three pairs of endings. The values are those of the pair with the highest work of separation less the cost of its two cuts, which is the potential's less what the bare slabs gain in DFT. Band edges are those of the unstrained bulk crystals in HSE06, plus any spin–orbit shift from r²SCAN in VASP, lined up by the atoms' potentials in each slab's middle, and followed to the interface along any field there.", "check_against_measurements": {"summary": "The valence offsets were compared with published measurements on 103 pairs, whatever face was measured, and the conduction offsets on 40, many of them derived from measured gaps. They were 0.91 and 0.93 eV off (root mean square). Half of the valence offsets were within 0.38 eV, but 19 missed by over 1 eV, and the worst by 3.9 eV. Sorted afterwards, those with a face that is said to be made neutral by a partly filled plane, or with a warning of a field, did no better than predicting no change, and those with a gap of over 6 eV were about 1.2 eV off. The work and the dipole are unchecked. About a fifth of the library was added after this comparison: most of its magnets, ordered alloys and semimetals, every crystal of over 24 atoms, and those with Pr, Nd or a noble gas.", "properties": {"valence offset": {"bar": "missed, with a mean error in a change of 0.92 eV, against a bar of 0.35 and 1.76 for predicting no change", "least_change_taken_as_resolved": "0.95 eV"}, "conduction offset": {"bar": "missed, with a mean error in a change of 0.70 eV, against a bar of 0.35 and 1.42 for predicting no change", "least_change_taken_as_resolved": "0.95 eV"}}}, "known_limit": "Our DFT code often warns that a k-mesh, which is shifted off Γ, lacks the crystal's symmetry. For 107 bulk crystals with that warning, the HSE06 gaps were within 0.1 eV of VASP's. Its effect on the slabs is untested.", "warnings": ["The 4f electrons of Nd are held in the core, as for a trivalent atom, by pslibrary's PAW files with an added f projector that was set by agreement with VASP.", "In real NdSF, 4f levels can lie inside this gap, which may then be narrower, and neither code has them.", "Nothing tests how far the two crystals would react in time, or whether this interface could be grown. Other faces, endings or oxygen contents can give very different values."], "caution": "Some of these results are doubtful; see the notes after them.", "substrate": {"formula": "CdSe", "space_group": "F-43m", "lattice_lengths_A": [6.111, 6.111, 6.111], "face": "(100)", "cells_in_the_ending": 2, "outer_planes_before_relaxing": "Cd, Se₂ at 1.5 Å", "on_the_relaxed_bare_face": "each element's outermost atom lies at a depth of 0.0 Å for Cd and 0.1 Å for Se", "hse06_gap_eV": 1.39, "r2scan_rvv10_gap_without_spin_orbit_coupling_eV": 1.01, "spin_orbit_coupling_included": true, "bare_ionisation_energy_eV": 5.83, "bare_electron_affinity_eV": 4.44}, "film": {"formula": "NdSF", "space_group": "P4/nmm", "lattice_lengths_A": [3.932, 3.932, 6.899], "face": "(001)", "cells_in_the_ending": 1, "outer_planes_before_relaxing": "S, Nd at 0.9 Å, F₂ at 2.4 Å", "on_the_relaxed_bare_face": "each element's outermost atom lies at a depth of 0.0 Å for S, 1.0 Å for Nd and 2.6 Å for F", "note": "The lattice lengths are the unstrained crystal's, and the bare levels the strained film's.", "hse06_gap_eV": 2.05, "r2scan_rvv10_gap_without_spin_orbit_coupling_eV": 1.61, "spin_orbit_coupling_included": true, "bare_ionisation_energy_eV": 6.95, "bare_electron_affinity_eV": 4.9}, "fit": "5 cells of NdSF(001) on 4 of CdSe(100), with [2-10] along [01-1], in 74.7 Å² and 154 atoms; the film is strained by −1.7% and −1.7% in the plane and +2.0% along its normal", "values": {"valence_offset_eV": -1.59, "conduction_offset_eV": -0.92, "work_of_separation_J_per_m2": 0.31, "shortest_distance_across_A": 2.77, "interface_dipole_eV": -0.46, "alignment": "staggered (type II), with the lower conduction edge in NdSF and the higher valence edge in CdSe"}, "standard_errors": {}, "definitions": {"valence_offset_eV": "The film's valence edge less the substrate's.", "conduction_offset_eV": "The film's conduction edge less the substrate's.", "work_of_separation_J_per_m2": "The energy to part the interface into two relaxed slabs, with the film still strained.", "shortest_distance_across_A": "The shortest distance between an atom of the substrate and one of the film.", "interface_dipole_eV": "How far joining raises the film's levels against the substrate's, from where a common vacuum level puts them."}, "search": ["the learned potential PET-MAD, with D3's dispersion, relaxed 32 placings of 2 pairs of endings, and has a work of separation of 0.36 J/m² for this one", "CdSe(100) is made neutral by a partly filled outer plane, and ends, before relaxing and in 2 cells of its face, in Cd, Se₂ at 1.5 Å", "NdSF ends, before relaxing and in one cell of its face, in S, Nd at 0.9 Å, F₂ at 2.4 Å", "the potential has no spin, and was given La in place of Nd"], "other_endings": ["in the same DFT with CdSe ending in Se, Cd₂ at 1.5 Å, which ranks 0.23 J/m² behind: valence offset −0.80 eV, conduction offset −0.13 eV, dipole +0.47 eV and work of separation 0.37 J/m², with a bare ionisation energy of 5.69 eV for CdSe and S–Cd nearest across (its joined cell's furthest atom, of Cd, moved 1.93 Å; less sure, for a rearranged joined cell and a rearranged bare slab)"], "bonding": "shortest distance across 2.77 Å (S–Cd, the film's atom first); contacts within 1.17 times their covalent radii and 0.7 Å of both atoms' shortest: S–Cd 2.7 per nm² at 2.77–2.90 Å", "structure": {"cell_A": [[0.0, 8.642, 0.0], [-8.642, 0.0, 0.0], [0.0, 0.0, 57.6]], "symbols": "Cd Se Se Cd Cd Se Se Cd Cd Se Se Cd Cd Se Se Cd Cd Se Se Cd Cd Se Se Cd Cd Se Se Cd Cd Se Se Cd Cd Se Se Cd Cd Se Se Cd Cd Se Se Cd Cd Se Se Cd Cd Se Se Cd Cd Se Se Cd Cd Se Se Cd Cd Se Se Cd S Nd F F Nd S S Nd F F Nd S S Nd F F Nd S S Nd F F Nd S S Nd F F Nd S S Nd F F Nd S S Nd F F Nd S S Nd F F Nd S S Nd F F Nd S S Nd F F Nd S S Nd F F Nd S S Nd F F Nd S S Nd F F Nd S S Nd F F Nd S S Nd F F Nd S", "substrate_atoms": 64, "positions_from_the_learned_potential_A": [[-0.01, 8.64, 6.71], [-6.77, 4.32, 6.83], [-1.88, 4.32, 6.83], [-2.16, 6.48, 8.38], [-2.17, 2.16, 8.39], [-0.0, 2.15, 9.93], [-0.01, 6.5, 9.93], [-4.32, 4.32, 11.45], [-8.64, 4.32, 11.45], [-6.48, 4.32, 12.98], [-2.16, 4.32, 12.98], [-6.48, 2.16, 14.51], [-2.16, 2.16, 14.51], [-0.0, 2.16, 16.03], [0.0, 6.48, 16.03], [-0.0, 0.0, 17.56], [0.0, 4.32, 17.56], [-6.48, 4.32, 19.09], [-2.16, 4.32, 19.09], [-2.16, 6.48, 20.62], [-2.16, 2.16, 20.62], [0.0, 2.16, 22.14], [0.0, 6.48, 22.14], [-0.0, 0.0, 23.67], [0.0, 4.32, 23.67], [-6.49, 4.25, 25.16], [-2.15, 4.38, 25.22], [-6.67, 2.07, 26.68], [-6.27, 6.39, 26.71], [-0.19, 1.65, 28.23], [-8.39, 6.54, 28.25], [-8.49, 4.09, 28.67], [-4.33, 4.31, 6.71], [-2.45, 8.64, 6.83], [-6.21, 8.64, 6.83], [-6.49, 2.16, 8.38], [-6.49, 6.48, 8.39], [-4.33, 6.47, 9.93], [-4.33, 2.17, 9.93], [-8.64, 8.64, 11.45], [-4.32, 8.64, 11.45], [-2.16, 0.0, 12.98], [-6.48, 8.64, 12.98], [-2.16, 6.48, 14.51], [-6.48, 6.48, 14.51], [-4.32, 6.48, 16.03], [-4.32, 2.16, 16.03], [-4.32, 4.32, 17.56], [-4.32, 0.0, 17.56], [-2.16, 0.0, 19.09], [-6.48, 0.0, 19.09], [-6.48, 2.16, 20.62], [-6.48, 6.48, 20.62], [-4.32, 6.48, 22.14], [-4.32, 2.16, 22.14], [-4.32, 4.32, 23.67], [-4.32, 0.0, 23.67], [-2.17, 0.09, 25.18], [-6.47, 8.56, 25.16], [-1.98, 6.6, 26.75], [-2.37, 2.24, 26.8], [-4.13, 6.47, 28.28], [-4.61, 2.65, 28.27], [-4.69, 0.21, 28.77], [-7.09, 6.12, 50.89], [-6.23, 0.06, 49.9], [-7.95, 7.84, 48.22], [-5.36, 6.98, 48.22], [-7.09, 6.11, 46.55], [-6.22, 0.07, 45.62], [-7.09, 6.12, 43.57], [-6.22, 0.07, 42.67], [-7.95, 7.85, 41.07], [-5.36, 6.98, 41.07], [-7.09, 6.12, 39.47], [-6.22, 0.07, 38.58], [-7.09, 6.12, 36.53], [-6.23, 0.07, 35.6], [-7.93, 7.87, 33.89], [-5.37, 7.0, 33.93], [-7.08, 6.13, 32.26], [-6.17, 0.06, 31.16], [-3.63, 7.84, 50.89], [-2.77, 1.79, 49.9], [-4.5, 0.93, 48.22], [-1.9, 0.06, 48.22], [-3.63, 7.84, 46.55], [-2.77, 1.8, 45.62], [-3.63, 7.85, 43.57], [-2.77, 1.8, 42.67], [-4.5, 0.93, 41.07], [-1.9, 0.07, 41.07], [-3.63, 7.84, 39.47], [-2.77, 1.8, 38.58], [-3.63, 7.85, 36.53], [-2.76, 1.79, 35.6], [-4.5, 0.93, 33.91], [-1.89, 0.07, 33.94], [-3.61, 7.82, 32.31], [-2.74, 1.78, 31.29], [-5.36, 2.66, 50.89], [-4.5, 5.25, 49.9], [-6.22, 4.38, 48.22], [-3.63, 3.52, 48.22], [-5.36, 2.66, 46.55], [-4.5, 5.25, 45.62], [-5.36, 2.66, 43.57], [-4.5, 5.25, 42.67], [-6.23, 4.39, 41.07], [-3.63, 3.52, 41.07], [-5.36, 2.66, 39.47], [-4.5, 5.25, 38.58], [-5.36, 2.66, 36.53], [-4.51, 5.25, 35.61], [-6.24, 4.38, 33.93], [-3.63, 3.49, 33.96], [-5.33, 2.66, 32.22], [-4.49, 5.22, 31.39], [-1.9, 4.39, 50.89], [-1.04, 6.98, 49.9], [-2.77, 6.11, 48.22], [-0.17, 5.25, 48.22], [-1.91, 4.39, 46.55], [-1.04, 6.98, 45.62], [-1.9, 4.39, 43.57], [-1.04, 6.98, 42.67], [-2.77, 6.12, 41.07], [-0.18, 5.25, 41.07], [-1.9, 4.39, 39.47], [-1.04, 6.98, 38.58], [-1.9, 4.39, 36.53], [-1.03, 6.99, 35.6], [-2.77, 6.11, 33.98], [-0.16, 5.25, 33.94], [-1.92, 4.39, 32.35], [-1.08, 6.96, 31.35], [-0.17, 0.93, 50.89], [-7.95, 3.52, 49.9], [-1.04, 2.66, 48.22], [-7.08, 1.79, 48.22], [-0.18, 0.93, 46.55], [-7.95, 3.52, 45.62], [-0.17, 0.93, 43.57], [-7.95, 3.52, 42.67], [-1.04, 2.66, 41.07], [-7.09, 1.8, 41.07], [-0.18, 0.93, 39.47], [-7.95, 3.52, 38.58], [-0.17, 0.93, 36.53], [-7.95, 3.52, 35.59], [-1.01, 2.64, 33.91], [-7.08, 1.79, 33.86], [-0.18, 0.92, 32.16], [-7.95, 3.59, 31.29]], "relaxed_positions_A": [[-0.01, 8.64, 6.71], [-6.77, 4.32, 6.83], [-1.88, 4.32, 6.83], [-2.16, 6.48, 8.38], [-2.17, 2.16, 8.39], [-0.0, 2.15, 9.93], [-0.01, 6.5, 9.93], [-4.32, 4.32, 11.45], [-8.64, 4.32, 11.45], [-6.48, 4.32, 12.98], [-2.16, 4.32, 12.98], [-6.48, 2.16, 14.51], [-2.16, 2.16, 14.51], [0.0, 2.16, 16.03], [0.0, 6.48, 16.03], [0.0, 0.0, 17.56], [0.0, 4.32, 17.56], [-6.48, 4.32, 19.09], [-2.16, 4.32, 19.09], [-2.16, 6.48, 20.62], [-2.16, 2.16, 20.62], [0.0, 2.16, 22.14], [0.0, 6.48, 22.14], [0.0, 0.0, 23.67], [0.0, 4.32, 23.67], [-6.49, 4.24, 25.17], [-2.15, 4.37, 25.24], [-6.67, 2.07, 26.69], [-6.29, 6.39, 26.68], [-0.18, 1.63, 28.28], [-8.4, 6.55, 28.27], [-8.44, 4.09, 28.66], [-4.33, 4.31, 6.71], [-2.45, 8.64, 6.83], [-6.21, 8.64, 6.83], [-6.49, 2.16, 8.38], [-6.49, 6.48, 8.39], [-4.33, 6.47, 9.93], [-4.33, 2.17, 9.93], [-8.64, 8.64, 11.45], [-4.32, 8.64, 11.45], [-2.16, 0.0, 12.98], [-6.48, 8.64, 12.98], [-2.16, 6.48, 14.51], [-6.48, 6.48, 14.51], [-4.32, 6.48, 16.03], [-4.32, 2.16, 16.03], [-4.32, 4.32, 17.56], [-4.32, 0.0, 17.56], [-2.16, 0.0, 19.09], [-6.48, 0.0, 19.09], [-6.48, 2.16, 20.62], [-6.48, 6.48, 20.62], [-4.32, 6.48, 22.14], [-4.32, 2.16, 22.14], [-4.32, 4.32, 23.67], [-4.32, 0.0, 23.67], [-2.18, 0.09, 25.2], [-6.47, 8.57, 25.17], [-1.98, 6.59, 26.75], [-2.37, 2.23, 26.82], [-4.15, 6.43, 28.27], [-4.61, 2.64, 28.33], [-4.68, 0.17, 28.75], [-7.08, 6.11, 50.74], [-6.22, 0.06, 49.75], [-7.95, 7.84, 48.07], [-5.35, 6.98, 48.07], [-7.08, 6.11, 46.4], [-6.22, 0.07, 45.47], [-7.08, 6.12, 43.42], [-6.22, 0.07, 42.52], [-7.95, 7.85, 40.92], [-5.36, 6.98, 40.92], [-7.08, 6.12, 39.32], [-6.22, 0.07, 38.43], [-7.08, 6.12, 36.38], [-6.22, 0.08, 35.49], [-7.93, 7.87, 33.86], [-5.38, 7.0, 33.9], [-7.08, 6.14, 32.3], [-6.17, 0.05, 31.23], [-3.62, 7.84, 50.74], [-2.76, 1.79, 49.75], [-4.49, 0.93, 48.07], [-1.89, 0.06, 48.07], [-3.63, 7.84, 46.4], [-2.76, 1.8, 45.47], [-3.63, 7.85, 43.42], [-2.76, 1.8, 42.52], [-4.49, 0.93, 40.92], [-1.9, 0.07, 40.92], [-3.63, 7.84, 39.32], [-2.76, 1.8, 38.43], [-3.63, 7.85, 36.38], [-2.76, 1.79, 35.5], [-4.5, 0.93, 33.89], [-1.88, 0.08, 33.92], [-3.61, 7.83, 32.35], [-2.74, 1.78, 31.36], [-5.35, 2.66, 50.74], [-4.49, 5.25, 49.75], [-6.22, 4.38, 48.07], [-3.62, 3.52, 48.07], [-5.36, 2.66, 46.4], [-4.49, 5.25, 45.47], [-5.35, 2.66, 43.42], [-4.49, 5.25, 42.52], [-6.22, 4.39, 40.92], [-3.63, 3.52, 40.92], [-5.36, 2.66, 39.32], [-4.49, 5.25, 38.43], [-5.35, 2.66, 36.38], [-4.5, 5.25, 35.5], [-6.24, 4.38, 33.91], [-3.63, 3.49, 33.92], [-5.33, 2.66, 32.25], [-4.49, 5.23, 31.46], [-1.9, 4.39, 50.74], [-1.03, 6.97, 49.75], [-2.76, 6.11, 48.07], [-0.16, 5.25, 48.07], [-1.9, 4.39, 46.4], [-1.03, 6.98, 45.47], [-1.9, 4.39, 43.42], [-1.03, 6.98, 42.52], [-2.76, 6.12, 40.92], [-0.17, 5.25, 40.92], [-1.9, 4.39, 39.32], [-1.03, 6.98, 38.43], [-1.9, 4.39, 36.38], [-1.02, 6.99, 35.5], [-2.77, 6.11, 33.95], [-0.16, 5.26, 33.91], [-1.92, 4.39, 32.37], [-1.09, 6.97, 31.42], [-0.17, 0.93, 50.74], [-7.95, 3.52, 49.75], [-1.03, 2.66, 48.07], [-7.08, 1.79, 48.07], [-0.17, 0.93, 46.4], [-7.95, 3.52, 45.47], [-0.17, 0.93, 43.42], [-7.95, 3.52, 42.52], [-1.03, 2.66, 40.92], [-7.08, 1.79, 40.92], [-0.17, 0.93, 39.32], [-7.95, 3.52, 38.43], [-0.17, 0.93, 36.38], [-7.94, 3.52, 35.49], [-1.01, 2.65, 33.88], [-7.08, 1.79, 33.83], [-0.18, 0.92, 32.21], [-7.94, 3.6, 31.34]], "largest_force_eV_per_A": 0.052}, "notes_on_the_results": {"warnings": ["CdSe's bare levels, and so the dipole, are those of its partly filled plane, and may be far from a real surface's. So may the line-up, where the crystals hardly bond.", "Alone, the slab of CdSe has rearranged, moving an atom of Cd by 1.4 Å, much as in the joined cell. Its bare levels are that slab's, and the work is measured against it."]}, "run_times": ["structure search with the learned potential PET-MAD and D3 (154 atoms): 216 s on 16 vCPUs (AMD EPYC).", "r²SCAN+rVV10 potentials and edges of a bulk crystal in our DFT code, 2 runs (2 to 6 atoms): 4 to 6 s each on 16 vCPUs (AMD EPYC, Intel Xeon).", "HSE06 band edges of a bulk crystal in our DFT code (2 atoms): 11 s on 16 vCPUs (Intel Xeon).", "HSE06 band edges of a bulk crystal in our DFT code (6 atoms): 16 s on 16 vCPUs (AMD EPYC).", "r²SCAN+rVV10 relaxation of a slab in our DFT code, 5 runs (64 to 154 atoms): 78 to 814 s each on 16 vCPUs (AMD EPYC, Intel Xeon).", "r²SCAN+rVV10 single point of a slab in our DFT code, 2 runs (154 atoms): 369 to 441 s each on 60 vCPUs (Intel Xeon).", "r²SCAN+rVV10 single point of a slab in our DFT code, 3 runs (64 to 90 atoms): 55 to 247 s each on 16 vCPUs (AMD EPYC, Intel Xeon)."]}